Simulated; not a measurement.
{"material": "Fm-3m Li₂O(111) on R-3 Te₄O₉(0001)", "family": "junctions of semiconductors and insulators", "design": {"substrate": "Te4O9", "film": "Li2O", "fit": 1}, "method": "One abrupt interface between two stoichiometric slabs in vacuum, at 0 K, with the film strained to the substrate. Indices are on the axes of each space group's standard setting. Each crystal was relaxed beforehand in r²SCAN+rVV10 in VASP. The learned potential PET-MAD ranked its faces and endings, and with D3 chose the arrangement, and but for magnetic metals and some other magnets set the film's thinning and inner displacements and each slab's far face, which DFT holds as they are. r²SCAN+rVV10 in our DFT code (PAW, 480 eV, dipole correction) relaxed up to 6 Å on each side of the interface, and the same atoms of each slab alone, for up to three pairs of endings. The values are those of the pair with the highest work of separation less the cost of its two cuts, which is the potential's less what the bare slabs gain in DFT. Band edges are those of the unstrained bulk crystals in HSE06, plus any spin–orbit shift from r²SCAN in VASP, lined up by the atoms' potentials in each slab's middle, and followed to the interface along any field there.", "check_against_measurements": {"summary": "The valence offsets were compared with published measurements on 103 pairs, whatever face was measured, and the conduction offsets on 40, many of them derived from measured gaps. They were 0.91 and 0.93 eV off (root mean square). Half of the valence offsets were within 0.38 eV, but 19 missed by over 1 eV, and the worst by 3.9 eV. Sorted afterwards, those with a face that is said to be made neutral by a partly filled plane, or with a warning of a field, did no better than predicting no change, and those with a gap of over 6 eV were about 1.2 eV off. The work and the dipole are unchecked. About a fifth of the library was added after this comparison: most of its magnets, ordered alloys and semimetals, every crystal of over 24 atoms, and those with Pr, Nd or a noble gas.", "properties": {"valence offset": {"bar": "missed, with a mean error in a change of 0.92 eV, against a bar of 0.35 and 1.76 for predicting no change", "least_change_taken_as_resolved": "0.95 eV"}, "conduction offset": {"bar": "missed, with a mean error in a change of 0.70 eV, against a bar of 0.35 and 1.42 for predicting no change", "least_change_taken_as_resolved": "0.95 eV"}}}, "known_limit": "Our DFT code often warns that a k-mesh, which is shifted off Γ, lacks the crystal's symmetry. For 107 bulk crystals with that warning, the HSE06 gaps were within 0.1 eV of VASP's. Its effect on the slabs is untested.", "warnings": ["Only those faces of Te₄O₉ that have small cells were tried, so it may have one of lower energy.", "Nothing tests how far the two crystals would react in time, or whether this interface could be grown. Other faces, endings or oxygen contents can give very different values."], "caution": "Some of these results are doubtful; see the notes after them.", "substrate": {"formula": "Te4O9", "space_group": "R-3", "lattice_lengths_A": [9.298, 9.298, 14.438], "face": "(0001)", "cells_in_the_ending": 1, "outer_planes_before_relaxing": "Te₃O₃, O₆ at 0.5 Å, Te at 1.1 Å, Te at 1.6 Å", "on_the_relaxed_bare_face": "each element's outermost atom lies at a depth of 0.0 Å for O and 0.2 Å for Te", "hse06_gap_eV": 3.62, "r2scan_rvv10_gap_without_spin_orbit_coupling_eV": 2.86, "spin_orbit_coupling_included": true, "bare_ionisation_energy_eV": 7.43, "bare_electron_affinity_eV": 3.81}, "film": {"formula": "Li2O", "space_group": "Fm-3m", "lattice_lengths_A": [4.565, 4.565, 4.565], "face": "(111)", "cells_in_the_ending": 1, "outer_planes_before_relaxing": "Li, O at 0.7 Å, Li at 1.3 Å, Li at 2.6 Å", "on_the_relaxed_bare_face": "each element's outermost atom lies at a depth of 0.0 Å for Li and 0.7 Å for O", "note": "The lattice lengths are the unstrained crystal's, and the bare levels the strained film's.", "hse06_gap_eV": 6.67, "r2scan_rvv10_gap_without_spin_orbit_coupling_eV": 5.72, "spin_orbit_coupling_included": false, "bare_ionisation_energy_eV": 4.54, "bare_electron_affinity_eV": -2.12}, "fit": "9 cells of Li₂O(111) on 1 of Te₄O₉(0001), with [01-1] along [11-20], in 74.9 Å² and 293 atoms; the film is strained by −4.0% and −4.0% in the plane and +2.1% along its normal", "values": {"valence_offset_eV": 1.74, "conduction_offset_eV": 4.78, "work_of_separation_J_per_m2": 0.57, "shortest_distance_across_A": 2.0, "interface_dipole_eV": -1.15, "alignment": "staggered (type II), with the lower conduction edge in Te₄O₉ and the higher valence edge in Li₂O"}, "standard_errors": {}, "definitions": {"valence_offset_eV": "The film's valence edge less the substrate's.", "conduction_offset_eV": "The film's conduction edge less the substrate's.", "work_of_separation_J_per_m2": "The energy to part the interface into two relaxed slabs, with the film still strained.", "shortest_distance_across_A": "The shortest distance between an atom of the substrate and one of the film.", "interface_dipole_eV": "How far joining raises the film's levels against the substrate's, from where a common vacuum level puts them."}, "search": ["the learned potential PET-MAD, with D3's dispersion, relaxed 32 placings, and has a work of separation of 0.90 J/m² for this one", "Te₄O₉ ends, before relaxing and in one cell of its face, in Te₃O₃, O₆ at 0.5 Å, Te at 1.1 Å, Te at 1.6 Å", "Li₂O ends, before relaxing and in one cell of its face, in Li, O at 0.7 Å, Li at 1.3 Å, Li at 2.6 Å"], "other_endings": [], "bonding": "shortest distance across 2.00 Å (Li–O, the film's atom first); contacts within 1.17 times their covalent radii and 0.7 Å of both atoms' shortest: Li–O 8.0 per nm² at 2.00–2.18 Å, Li–Te 4.0 per nm² at 2.68 Å", "structure": {"cell_A": [[9.298, 0.0, 0.0], [-4.649, 8.052, 0.0], [0.0, 0.0, 50.4]], "symbols": "O O O Te Te Te O O O O O O Te Te O O O O O O Te Te Te O O O O O O Te Te Te O O O O O O Te Te O O O O O O Te Te Te O O O O O O Te Te Te O O O O O O Te Te O O O O O O Te Te Te O O O O O O Te Te Te O O O O O O Te Te O O O O O O Te Te Te O O O Li O Li Li O Li Li O Li Li O Li Li O Li Li O Li Li O Li Li O Li Li O Li Li O Li Li O Li Li O Li Li O Li Li O Li Li O Li Li O Li Li O Li Li O Li Li O Li Li O Li Li O Li Li O Li Li O Li Li O Li Li O Li Li O Li Li O Li Li O Li Li O Li Li O Li Li O Li Li O Li Li O Li Li O Li Li O Li Li O Li Li O Li Li O Li Li O Li Li O Li Li O Li Li O Li Li O Li Li O Li Li O Li Li O Li Li O Li Li O Li Li O Li Li O Li Li O Li Li O Li Li O Li Li O Li Li O Li Li O Li Li O Li Li O Li Li O Li Li O Li Li O Li Li O Li Li O Li", "substrate_atoms": 104, "positions_from_the_learned_potential_A": [[1.53, 0.21, 6.91], [4.07, 6.62, 6.92], [8.35, 1.22, 6.92], [7.19, 2.8, 7.19], [3.48, 0.42, 7.19], [3.28, 4.83, 7.19], [1.52, 5.61, 7.32], [-0.55, 3.93, 7.32], [-0.98, 6.56, 7.32], [2.5, 2.9, 7.7], [5.91, 4.44, 7.71], [5.54, 0.71, 7.71], [0.0, 0.0, 8.04], [0.0, 5.37, 8.53], [7.01, 2.43, 9.05], [3.24, 0.77, 9.05], [3.69, 4.86, 9.05], [3.14, 7.74, 9.24], [0.48, 1.47, 9.24], [-3.61, 6.9, 9.24], [2.09, 2.48, 9.52], [5.75, 5.01, 9.52], [6.11, 0.57, 9.52], [-1.53, 5.22, 9.66], [0.64, 6.77, 9.66], [0.9, 4.12, 9.66], [6.18, 2.83, 11.81], [4.01, 1.29, 11.81], [3.76, 3.94, 11.81], [2.55, 5.54, 11.97], [-1.12, 3.08, 11.97], [-1.42, 7.49, 11.97], [1.52, 0.26, 12.18], [4.11, 6.61, 12.18], [8.32, 1.18, 12.18], [-2.27, 5.6, 12.48], [1.34, 7.22, 12.48], [0.93, 3.29, 12.48], [4.65, 2.68, 12.92], [4.65, 8.05, 13.36], [2.27, 5.13, 13.81], [-1.34, 3.52, 13.81], [-0.93, 7.45, 13.81], [3.13, 2.43, 14.1], [5.18, 4.13, 14.1], [5.63, 1.5, 14.1], [-2.55, 5.2, 14.31], [1.12, 7.66, 14.31], [1.42, 3.25, 14.31], [3.12, 7.91, 14.48], [0.64, 1.4, 14.48], [-3.76, 6.8, 14.48], [1.53, 5.51, 16.62], [-0.64, 3.97, 16.62], [-0.89, 6.62, 16.62], [2.55, 0.17, 16.79], [3.53, 5.76, 16.79], [7.88, 2.12, 16.79], [6.17, 2.94, 16.99], [4.11, 1.24, 16.99], [3.67, 3.87, 16.99], [7.03, 0.24, 17.29], [1.34, 1.85, 17.29], [5.58, 5.97, 17.29], [-0.0, 5.37, 17.74], [4.65, 2.68, 18.17], [-2.38, 7.82, 18.62], [3.31, 6.21, 18.62], [-0.93, 2.08, 18.62], [-1.52, 5.11, 18.92], [0.54, 6.81, 18.92], [0.98, 4.18, 18.92], [2.1, 7.88, 19.12], [1.12, 2.29, 19.12], [-3.23, 5.93, 19.12], [3.12, 2.54, 19.29], [5.29, 4.08, 19.29], [5.54, 1.43, 19.29], [1.53, 0.13, 21.5], [3.99, 6.66, 21.51], [8.41, 1.26, 21.51], [7.2, 2.9, 21.5], [3.54, 0.36, 21.5], [3.18, 4.8, 21.5], [1.51, 5.69, 21.82], [-0.48, 3.89, 21.82], [-1.05, 6.52, 21.83], [2.22, 2.95, 21.98], [6.08, 4.64, 21.98], [5.62, 0.46, 21.98], [9.29, 0.0, 22.62], [-0.01, 5.37, 22.99], [6.75, 2.52, 23.32], [3.43, 0.94, 23.33], [3.73, 4.6, 23.32], [3.1, 7.89, 23.88], [0.62, 1.42, 23.87], [-3.74, 6.8, 23.87], [2.18, 2.59, 23.85], [5.8, 4.87, 23.85], [5.95, 0.6, 23.85], [-1.53, 5.16, 24.15], [0.57, 6.79, 24.15], [0.94, 4.16, 24.15], [7.72, 0.9, 43.49], [7.72, 2.69, 42.83], [3.08, 7.16, 42.15], [7.72, 2.69, 40.82], [3.08, 7.17, 40.15], [7.72, 0.9, 39.48], [3.07, 7.16, 38.17], [7.72, 0.9, 37.49], [7.72, 2.69, 36.81], [7.72, 0.9, 35.48], [7.72, 2.69, 34.8], [3.07, 7.16, 34.12], [7.72, 2.69, 32.79], [3.07, 7.16, 32.11], [7.72, 0.9, 31.43], [3.08, 7.16, 30.11], [7.72, 0.9, 29.47], [7.74, 2.68, 28.75], [7.76, 0.88, 27.4], [6.19, 0.02, 26.74], [3.15, 7.14, 25.94], [-0.02, 3.58, 43.49], [-0.02, 5.38, 42.83], [-0.02, 1.8, 42.15], [-0.02, 5.37, 40.82], [-0.02, 1.8, 40.15], [-0.03, 3.58, 39.48], [-0.03, 1.79, 38.17], [-0.03, 3.58, 37.49], [-0.03, 5.37, 36.81], [-0.03, 3.58, 35.48], [-0.03, 5.37, 34.8], [-0.03, 1.79, 34.12], [-0.03, 5.37, 32.79], [-0.03, 1.79, 32.11], [-0.03, 3.58, 31.43], [-0.03, 1.79, 30.11], [-0.02, 3.57, 29.48], [-0.03, 5.37, 28.76], [-0.01, 3.56, 27.41], [7.73, 2.68, 26.79], [-0.07, 1.74, 25.94], [1.53, 6.27, 43.49], [6.17, 0.01, 42.83], [1.53, 4.48, 42.15], [6.17, 0.0, 40.82], [1.53, 4.48, 40.15], [1.52, 6.27, 39.48], [1.52, 4.48, 38.17], [1.52, 6.27, 37.49], [6.17, 0.01, 36.81], [1.52, 6.27, 35.48], [6.17, 0.0, 34.8], [1.52, 4.48, 34.12], [6.17, 0.01, 32.79], [1.52, 4.48, 32.11], [1.52, 6.27, 31.43], [1.52, 4.48, 30.1], [1.53, 6.28, 29.48], [6.19, 0.01, 28.77], [1.54, 6.29, 27.41], [-0.02, 5.37, 26.9], [1.46, 4.58, 26.03], [1.53, 0.9, 43.49], [1.53, 2.69, 42.83], [-3.12, 7.16, 42.15], [1.52, 2.69, 40.82], [-3.12, 7.17, 40.15], [1.52, 0.9, 39.48], [-3.13, 7.16, 38.17], [1.52, 0.9, 37.49], [1.52, 2.69, 36.81], [1.52, 0.9, 35.48], [1.52, 2.69, 34.8], [-3.13, 7.16, 34.12], [1.52, 2.69, 32.79], [-3.13, 7.16, 32.11], [1.52, 0.9, 31.43], [-3.13, 7.17, 30.11], [1.52, 0.9, 29.47], [1.52, 2.67, 28.77], [1.48, 0.87, 27.41], [9.27, 0.0, 26.82], [-3.15, 7.23, 25.94], [3.08, 3.58, 43.49], [3.07, 5.38, 42.83], [3.08, 1.8, 42.15], [3.07, 5.37, 40.82], [3.08, 1.8, 40.15], [3.07, 3.58, 39.48], [3.07, 1.79, 38.17], [3.07, 3.58, 37.49], [3.07, 5.37, 36.81], [3.07, 3.58, 35.48], [3.07, 5.37, 34.8], [3.07, 1.79, 34.12], [3.07, 5.37, 32.79], [3.07, 1.79, 32.11], [3.07, 3.58, 31.43], [3.08, 1.79, 30.1], [3.07, 3.58, 29.46], [3.07, 5.39, 28.75], [3.01, 3.6, 27.44], [1.54, 2.66, 26.75], [3.13, 1.75, 26.25], [4.63, 6.27, 43.49], [9.27, 0.01, 42.83], [4.62, 4.48, 42.15], [9.27, 0.0, 40.82], [4.63, 4.48, 40.15], [4.62, 6.27, 39.48], [4.62, 4.48, 38.17], [4.62, 6.27, 37.49], [9.27, 0.01, 36.81], [4.62, 6.27, 35.48], [9.27, 0.0, 34.8], [4.62, 4.48, 34.12], [9.27, 0.01, 32.79], [4.62, 4.48, 32.11], [4.62, 6.27, 31.43], [4.62, 4.48, 30.1], [4.63, 6.27, 29.47], [9.27, 0.0, 28.76], [4.62, 6.31, 27.41], [3.08, 5.38, 26.8], [4.55, 4.45, 26.24], [4.63, 0.9, 43.49], [4.62, 2.69, 42.83], [-0.02, 7.16, 42.15], [4.62, 2.69, 40.82], [-0.02, 7.17, 40.15], [4.62, 0.9, 39.48], [-0.03, 7.16, 38.17], [4.62, 0.9, 37.49], [4.62, 2.69, 36.81], [4.62, 0.9, 35.48], [4.62, 2.69, 34.8], [-0.03, 7.16, 34.12], [4.62, 2.69, 32.79], [-0.03, 7.16, 32.11], [4.62, 0.9, 31.43], [-0.03, 7.16, 30.1], [4.63, 0.89, 29.45], [4.62, 2.69, 28.75], [4.64, 0.83, 27.43], [-1.59, 8.05, 26.79], [-0.08, 7.05, 26.02], [6.18, 3.58, 43.49], [6.17, 5.38, 42.83], [6.17, 1.8, 42.15], [6.17, 5.37, 40.82], [6.17, 1.8, 40.15], [6.17, 3.58, 39.48], [6.17, 1.79, 38.17], [6.17, 3.58, 37.49], [6.17, 5.37, 36.81], [6.17, 3.58, 35.48], [6.17, 5.37, 34.8], [6.17, 1.79, 34.12], [6.17, 5.37, 32.79], [6.17, 1.79, 32.11], [6.17, 3.58, 31.43], [6.17, 1.8, 30.1], [6.17, 3.59, 29.45], [6.16, 5.39, 28.77], [6.22, 3.62, 27.43], [4.62, 2.69, 26.82], [6.19, 1.86, 26.24], [-1.57, 6.27, 43.49], [3.07, 0.01, 42.83], [-1.57, 4.48, 42.15], [3.07, 0.0, 40.82], [-1.57, 4.48, 40.15], [-1.57, 6.27, 39.48], [-1.58, 4.48, 38.17], [-1.58, 6.27, 37.49], [3.07, 0.01, 36.81], [-1.58, 6.27, 35.48], [3.07, 0.0, 34.8], [-1.58, 4.48, 34.12], [3.07, 0.01, 32.79], [-1.58, 4.48, 32.11], [-1.58, 6.27, 31.43], [-1.57, 4.47, 30.1], [-1.59, 6.27, 29.48], [-1.59, 8.05, 28.75], [-1.6, 6.26, 27.41], [6.15, 5.37, 26.73], [-1.44, 4.48, 26.03]], "relaxed_positions_A": [[1.53, 0.21, 6.91], [4.07, 6.62, 6.92], [8.35, 1.22, 6.92], [7.19, 2.8, 7.19], [3.48, 0.42, 7.19], [3.28, 4.83, 7.19], [1.52, 5.61, 7.32], [-0.55, 3.93, 7.32], [-0.98, 6.56, 7.32], [2.5, 2.9, 7.7], [5.91, 4.44, 7.71], [5.54, 0.71, 7.71], [0.0, 0.0, 8.04], [0.0, 5.37, 8.53], [7.01, 2.43, 9.05], [3.24, 0.77, 9.05], [3.69, 4.86, 9.05], [3.14, 7.74, 9.24], [0.48, 1.47, 9.24], [-3.61, 6.9, 9.24], [2.09, 2.48, 9.52], [5.75, 5.01, 9.52], [6.11, 0.57, 9.52], [-1.53, 5.22, 9.66], [0.64, 6.77, 9.66], [0.9, 4.12, 9.66], [6.18, 2.83, 11.81], [4.01, 1.29, 11.81], [3.76, 3.94, 11.81], [2.55, 5.54, 11.97], [-1.12, 3.08, 11.97], [-1.42, 7.49, 11.97], [1.52, 0.26, 12.18], [4.11, 6.61, 12.18], [8.32, 1.18, 12.18], [-2.27, 5.6, 12.48], [1.34, 7.22, 12.48], [0.93, 3.29, 12.48], [4.65, 2.68, 12.92], [4.65, 8.05, 13.36], [2.27, 5.13, 13.81], [-1.34, 3.52, 13.81], [-0.93, 7.45, 13.81], [3.13, 2.43, 14.1], [5.18, 4.13, 14.1], [5.63, 1.5, 14.1], [-2.55, 5.2, 14.31], [1.12, 7.66, 14.31], [1.42, 3.25, 14.31], [3.12, 7.91, 14.48], [0.64, 1.4, 14.48], [-3.76, 6.8, 14.48], [1.53, 5.51, 16.62], [-0.64, 3.97, 16.62], [-0.89, 6.62, 16.62], [2.55, 0.17, 16.79], [3.53, 5.76, 16.79], [7.88, 2.12, 16.79], [6.17, 2.94, 16.99], [4.11, 1.24, 16.99], [3.67, 3.87, 16.99], [7.03, 0.24, 17.29], [1.34, 1.85, 17.29], [5.58, 5.97, 17.29], [0.0, 5.37, 17.74], [4.65, 2.68, 18.17], [-2.38, 7.82, 18.62], [3.31, 6.21, 18.62], [-0.93, 2.08, 18.62], [-1.52, 5.11, 18.92], [0.54, 6.81, 18.92], [0.98, 4.18, 18.92], [2.1, 7.88, 19.12], [1.12, 2.29, 19.12], [-3.23, 5.93, 19.12], [3.12, 2.54, 19.29], [5.29, 4.08, 19.29], [5.54, 1.43, 19.29], [1.52, 0.13, 21.49], [3.99, 6.66, 21.49], [8.42, 1.26, 21.49], [7.19, 2.88, 21.57], [3.54, 0.38, 21.57], [3.2, 4.8, 21.57], [1.51, 5.67, 21.8], [-0.5, 3.91, 21.79], [-1.03, 6.52, 21.8], [2.28, 2.95, 22.02], [6.06, 4.59, 22.03], [5.59, 0.5, 22.03], [9.29, -0.0, 22.61], [-0.01, 5.37, 22.95], [6.87, 2.48, 23.39], [3.35, 0.86, 23.38], [3.7, 4.71, 23.39], [3.11, 7.85, 23.85], [0.58, 1.43, 23.85], [-3.72, 6.83, 23.85], [2.14, 2.59, 23.91], [5.82, 4.9, 23.93], [5.97, 0.56, 23.92], [-1.52, 5.18, 24.12], [0.58, 6.77, 24.12], [0.91, 4.15, 24.12], [7.73, 0.9, 43.53], [7.73, 2.69, 42.87], [3.08, 7.16, 42.19], [7.73, 2.69, 40.87], [3.08, 7.16, 40.19], [7.73, 0.9, 39.53], [3.08, 7.16, 38.21], [7.73, 0.9, 37.53], [7.73, 2.69, 36.85], [7.73, 0.9, 35.52], [7.73, 2.69, 34.84], [3.08, 7.16, 34.16], [7.73, 2.69, 32.83], [3.08, 7.16, 32.15], [7.73, 0.9, 31.47], [3.09, 7.16, 30.15], [7.73, 0.89, 29.46], [7.74, 2.68, 28.76], [7.76, 0.87, 27.39], [6.2, 0.03, 26.55], [3.18, 7.12, 25.89], [-0.02, 3.58, 43.53], [-0.02, 5.37, 42.87], [-0.02, 1.79, 42.19], [-0.02, 5.37, 40.87], [-0.02, 1.8, 40.19], [-0.02, 3.58, 39.53], [-0.02, 1.79, 38.21], [-0.02, 3.58, 37.53], [-0.02, 5.37, 36.85], [-0.02, 3.58, 35.52], [-0.02, 5.37, 34.84], [-0.02, 1.79, 34.16], [-0.02, 5.37, 32.83], [-0.02, 1.79, 32.15], [-0.02, 3.58, 31.47], [-0.03, 1.78, 30.14], [-0.01, 3.57, 29.47], [-0.02, 5.37, 28.77], [0.02, 3.55, 27.41], [7.74, 2.7, 26.79], [-0.1, 1.73, 25.9], [1.53, 6.27, 43.53], [6.18, 0.01, 42.87], [1.53, 4.48, 42.19], [6.18, 0.0, 40.87], [1.53, 4.48, 40.19], [1.53, 6.27, 39.53], [1.53, 4.48, 38.21], [1.53, 6.27, 37.53], [6.18, 0.0, 36.85], [1.53, 6.27, 35.52], [6.18, 0.0, 34.84], [1.53, 4.48, 34.16], [6.18, 0.0, 32.83], [1.53, 4.48, 32.15], [1.53, 6.27, 31.47], [1.53, 4.49, 30.13], [1.54, 6.28, 29.47], [6.2, 0.0, 28.85], [1.54, 6.31, 27.4], [-0.02, 5.37, 26.88], [1.46, 4.62, 25.99], [1.53, 0.9, 43.53], [1.53, 2.69, 42.87], [-3.12, 7.16, 42.19], [1.53, 2.69, 40.87], [-3.12, 7.16, 40.19], [1.53, 0.9, 39.53], [-3.12, 7.16, 38.21], [1.53, 0.9, 37.53], [1.53, 2.69, 36.85], [1.53, 0.9, 35.52], [1.53, 2.69, 34.84], [-3.12, 7.16, 34.16], [1.53, 2.69, 32.83], [-3.12, 7.16, 32.15], [1.53, 0.9, 31.47], [-3.12, 7.18, 30.15], [1.53, 0.9, 29.46], [1.52, 2.67, 28.84], [1.49, 0.89, 27.4], [9.28, 0.0, 26.79], [-3.13, 7.27, 25.89], [3.08, 3.58, 43.53], [3.08, 5.37, 42.87], [3.08, 1.79, 42.19], [3.08, 5.37, 40.87], [3.08, 1.8, 40.19], [3.08, 3.58, 39.53], [3.08, 1.79, 38.21], [3.08, 3.58, 37.53], [3.08, 5.37, 36.85], [3.08, 3.58, 35.52], [3.08, 5.37, 34.84], [3.08, 1.79, 34.16], [3.08, 5.37, 32.83], [3.08, 1.79, 32.15], [3.08, 3.58, 31.47], [3.09, 1.78, 30.13], [3.07, 3.58, 29.45], [3.08, 5.39, 28.76], [2.99, 3.6, 27.44], [1.54, 2.66, 26.58], [3.17, 1.72, 26.23], [4.63, 6.27, 43.53], [9.28, 0.01, 42.87], [4.63, 4.48, 42.19], [9.28, 0.0, 40.87], [4.63, 4.48, 40.19], [4.63, 6.27, 39.53], [4.63, 4.48, 38.21], [4.63, 6.27, 37.53], [9.28, 0.0, 36.85], [4.63, 6.27, 35.52], [9.28, 0.0, 34.84], [4.63, 4.48, 34.16], [9.28, 0.0, 32.83], [4.63, 4.48, 32.15], [4.63, 6.27, 31.47], [4.61, 4.47, 30.13], [4.64, 6.26, 29.46], [9.28, 0.0, 28.77], [4.64, 6.31, 27.39], [3.07, 5.38, 26.79], [4.51, 4.43, 26.22], [4.63, 0.9, 43.53], [4.63, 2.69, 42.87], [-0.02, 7.16, 42.19], [4.63, 2.69, 40.87], [-0.02, 7.16, 40.19], [4.63, 0.9, 39.53], [-0.02, 7.16, 38.21], [4.63, 0.9, 37.53], [4.63, 2.69, 36.85], [4.63, 0.9, 35.52], [4.63, 2.69, 34.84], [-0.02, 7.16, 34.16], [4.63, 2.69, 32.83], [-0.02, 7.16, 32.15], [4.63, 0.9, 31.47], [-0.03, 7.15, 30.13], [4.64, 0.89, 29.44], [4.63, 2.69, 28.75], [4.67, 0.81, 27.43], [-1.57, 8.04, 26.79], [-0.12, 7.02, 25.98], [6.18, 3.58, 43.53], [6.18, 5.37, 42.87], [6.18, 1.79, 42.19], [6.18, 5.37, 40.87], [6.18, 1.8, 40.19], [6.18, 3.58, 39.53], [6.18, 1.79, 38.21], [6.18, 3.58, 37.53], [6.18, 5.37, 36.85], [6.18, 3.58, 35.52], [6.18, 5.37, 34.84], [6.18, 1.79, 34.16], [6.18, 5.37, 32.83], [6.18, 1.79, 32.15], [6.18, 3.58, 31.47], [6.18, 1.81, 30.13], [6.18, 3.6, 29.45], [6.17, 5.39, 28.85], [6.24, 3.66, 27.43], [4.63, 2.69, 26.83], [6.19, 1.92, 26.22], [-1.57, 6.27, 43.53], [3.08, 0.01, 42.87], [-1.57, 4.48, 42.19], [3.08, 0.0, 40.87], [-1.57, 4.48, 40.19], [-1.57, 6.27, 39.53], [-1.57, 4.48, 38.21], [-1.57, 6.27, 37.53], [3.08, 0.0, 36.85], [-1.57, 6.27, 35.52], [3.08, 0.0, 34.84], [-1.57, 4.48, 34.16], [3.08, 0.0, 32.83], [-1.57, 4.48, 32.15], [-1.57, 6.27, 31.47], [-1.55, 4.47, 30.13], [-1.59, 6.26, 29.47], [-1.58, 8.05, 28.76], [-1.61, 6.25, 27.4], [6.15, 5.37, 26.54], [-1.4, 4.46, 25.98]], "largest_force_eV_per_A": 0.02}, "notes_on_the_results": {"warnings": ["Alone, the slab of Li₂O has states deep in its gap, as a face that isn't fully reconstructed does. Its bare levels, the dipole and the work may therefore be far from a real surface's, and so may the line-up where the crystals hardly bond."]}, "run_times": ["structure search with the learned potential PET-MAD and D3 (293 atoms): 1,207 s on 16 vCPUs (AMD EPYC).", "r²SCAN+rVV10 potentials and edges of a bulk crystal in our DFT code, 2 runs (3 to 26 atoms): 4 to 13 s each on 16 vCPUs (AMD EPYC).", "HSE06 band edges of a bulk crystal in our DFT code (26 atoms): 14 s on 60 vCPUs (Intel Xeon).", "HSE06 band edges of a bulk crystal in our DFT code (3 atoms): 4 s on 16 vCPUs (AMD EPYC).", "r²SCAN+rVV10 relaxation of a slab in our DFT code, 3 runs (104 to 293 atoms): 73 to 1,015 s each on 16 vCPUs (AMD EPYC, Intel Xeon).", "r²SCAN+rVV10 single point of a slab in our DFT code, 3 runs (104 to 293 atoms): 268 to 888 s each on 16 vCPUs (AMD EPYC, Intel Xeon)."]}